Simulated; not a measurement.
{"series": "The size of Be on a site of Al in crystals with a gap, at the charge -1", "what_changes": "the host", "about": "These values are gathered from the members' own records, and the series may have further members that aren't given here. A pair of members is compared in the methods that have both. The methods disagree on it if two put it in opposite orders, each by more than any stated margin, and it's otherwise too close to tell if one is within that margin. Signs are counted likewise. A percentage is null where the mean size is within the margin. Agreement between methods doesn't show that they're right.", "quantities": [{"quantity": "the relaxation volume with the Fermi level tied to the valence band's edge, in Å³", "methods_and_checks": ["Plane-wave PAW DFT, from supercells' stresses, with each method on its own lattice. Against measurements, and as a share of their mean size, HSE06 missed the volumes of 12 dopants in Si, Ge, GaAs and diamond by 20% on average, the pressure shifts of 16 levels in Si, Ge, GaAs and InP by 19%, and the traceless dipoles of 6 defects in Si and diamond by 26%, with every clear sign right. Most of those levels' shifts are largely the band's own. No other host was checked, and so no oxide or nitride."], "members": [{"member": "wurtzite AlN", "HSE06": -4.0, "DD-r²SCAN": -3.8, "r²SCAN": -4.0}, {"member": "zinc-blende AlAs", "HSE06": -11.1, "DD-r²SCAN": -10.4, "r²SCAN": -10.7}, {"member": "α-Al2O3", "HSE06": -0.3, "DD-r²SCAN": -0.2, "r²SCAN": -0.4}], "agreement": {"margin": 0.7, "all methods": {"on_each_member's_sign": {"agree": 2, "disagree": 0, "too_close_to_tell": 1}, "on_each_pair's_order": {"agree": 3, "disagree": 0}}, "DD-r²SCAN against HSE06": {"on_each_member's_sign": {"agree": 2, "disagree": 0, "too_close_to_tell": 1}, "on_each_pair's_order": {"agree": 3, "disagree": 0}, "mean_difference": 0.333, "mean_absolute_difference_as_percent_of_the_mean_size": 6.5, "mean_absolute_difference_in_changes_between_members_as_percent_of_their_mean_size": 5.6}, "r²SCAN against HSE06": {"on_each_member's_sign": {"agree": 2, "disagree": 0, "too_close_to_tell": 1}, "on_each_pair's_order": {"agree": 3, "disagree": 0}, "mean_difference": 0.1, "mean_absolute_difference_as_percent_of_the_mean_size": 3.2, "mean_absolute_difference_in_changes_between_members_as_percent_of_their_mean_size": 4.6}}}]}